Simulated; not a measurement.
{"reaction": "MoO2(acac)2 + SiH3NHSiH3 → MoO(N(SiH3)2)(acac)2(OH)", "site": "SiH3NHSiH3 stands for an imide bridge. The surface is silicon nitride.", "what": "Addition across Mo=O. It breaks H–N, and makes Mo–N and H–O.", "abbreviations": {"acac": "acetylacetonate, C5H7O2"}, "about": "In area-selective deposition, unwanted growth often starts at a few sites or flaws of the surface that should stay bare. This is one first reaction at such a site, of a precursor, a fragment of one, an inhibitor, a co-reactant or a by-product. The second reactant is a small molecule that stands for one site of a surface, and its other groups only cap the bonds that would go on into the solid. It's free in the gas, so it lacks the solid's stiffness, crowding and neighbouring sites, and a cap that bends round and binds can set a value or a trend. Each molecule is taken as a monomer, though some dimerise, as many of Al's do. The entropies and rates are those of two free molecules, so they don't give a chance of sticking to a surface. The reaction was listed by rule, so the same pair may react faster in another way, and its molecules may never have been made. A complex may be held by a cap, and needn't be the lowest. Formulas show which atoms were joined at the start, and no multiple bonds.", "method": {"program": "PySCF 2.15.1, in Gaussian basis sets with density fitting. Elements beyond Kr have scalar-relativistic core potentials, and lighter ones no relativity.", "search": "The learned potential OrbMol-v2 searched each molecule's shapes, conformers and spins. It sought the path from random guesses with the bonds half made, and by drawing the free molecules together, and followed each saddle down on both sides. Isomers of one complex are taken to interconvert freely.", "structures": "The lowest few forms of each molecule and the lowest path's saddles were relaxed in ωB97X-D3(BJ), in def2-TZVP with def2-SVP on C and H. So were that path's intermediates, and the reactants' complex and the deepest one where the potential binds them by over 34 kJ/mol, in one whole spin. That functional also gave the harmonic vibrations (by finite differences), the dipoles, the Mayer bond orders and the Hirshfeld charges, whose free atoms are spherical, spin-restricted Hartree–Fock ones.", "energies": "Single points on those structures in def2-TZVPD, with no counterpoise correction. ωB97M-V is the main method, and each molecule has the spin that is lowest in it. Open shells are unrestricted, and so is a singlet saddle, pair's complex or molecule with a partly filled d shell, where ωB97X-D3(BJ) finds that lower. Those states were tested for stability only in that functional, from which the others start. The d⁰ molecules of Cr, Ru and Os were tested too, unless a doubt says otherwise, but are taken as open shells only where all four functionals prefer that by 8 kJ/mol or more, since exact exchange favours it. Other singlet molecules are restricted and untested. r²SCAN has no exact exchange, and usually puts barriers too low. Spin–orbit coupling is left out, but for the levels of free O, OH and halogen atoms, which are from separate first-order PBE0 runs in our DFT code.", "thermal_terms": "Ideal gases at 1 bar, of rigid rotors with unscaled harmonic vibrations, each in one conformer. The entropy of modes under about 100 cm⁻¹ is damped by Grimme's formula. All the methods share these terms.", "rates": "Transition-state theory from the free reactants over each saddle, with Eckart's tunnelling. That is in series with their meeting, as hard spheres 5 Å across, and with the products' parting, by detailed balance with such a meeting (or for a single product, with its falling apart at kT/h). They're forward rates, in the limit of high pressure, with any complex in a steady state. An error of 10 kJ/mol changes one eightfold at 300 °C. The shared entropies' error can be tenfold too, and isn't in the spread."}, "known_errors": ["Against measurements on small molecules, ωB97M-V missed three of our five marks. Its reaction enthalpies are off by 7 kJ/mol on average (8%) in 27 cases with no transition metal, which passed, and by 20 (24%) in 14 with one, which missed. Its 16 rates of abstraction are off threefold on average, which passed. Its 12 other rates are off twentyfold, and their changes between like cases by 106%, which missed. The worst are its only two of transition metals: Ti(NMe2)4 with NH3 is ten million times too slow, for no known reason, and Fe(CO)4 with H2, which changes spin, 20,000 times too fast. Its 20 activation energies are off by 7 kJ/mol (42%), which missed. In that order CCSD(T), which lacks that Ti case, is off by 6%, 16%, elevenfold, eightfold and 21%. Four more cases have no calculated rate. Nearly all the rates are of silanes and germanes, and none is of Mo, W, Ru, Rh or Ir, nor of an exchange between centres, a silylation, an addition to an oxo or a transfer of O.", "In 47 random cases with a rate, most of them small, a separate search from other random starts gave one over ten times higher in 1 (2%), by 300,000 times, and over ten times lower in 2.", "DFT refines only the potential's lowest saddle for a stage, unless that fails. ", "No site's model was checked against a measurement on a surface. So a small difference between two sites may be chance."], "molecules": {"MoO2(acac)2": {"spin": "singlet", "charges_e": ["Mo +0.93"], "dipole_D": 7.13, "symmetry_number": 2}, "SiH3NHSiH3": {"spin": "singlet", "reacting_bonds": ["H–N 1.01 Å, order 0.91"], "dipole_D": 0.92, "symmetry_number": 2}, "MoO(N(SiH3)2)(acac)2(OH)": {"search": "This form is from a further search, which started from a minimum that was met in seeking a path to it. It's 10 kJ/mol under the first search's in ωB97M-V, from which the path was sought.", "spin": "singlet", "reacting_bonds": ["Mo–N 1.94 Å, order 1.06", "H–O 1.02 Å, order 0.83"], "charges_e": ["Mo +0.98"], "dipole_D": 7.04, "symmetry_number": 1}}, "the_parted_bond_in_the_product": "H–N 3.58 Å, order 0.00", "reaction_enthalpy_at_298_K_kJ_mol": {"ωB97M-V": 34.8, "PW6B95-D3(BJ)": 31.0, "PBE0-D3(BJ)": 27.6, "r²SCAN-D4": 22.4, "range": "12.4 kJ/mol, 43% of their mean size", "signs": "agree"}, "of_which_zero_point_kJ_mol": 3.4, "reaction_entropy_at_298_K_J_mol_K": -197.1, "ωB97M-V_reaction_free_energy_at_1_bar_kJ_mol": {"100 °C": 108.5, "200 °C": 128.3, "300 °C": 147.9, "400 °C": 167.3}, "paths": [{"whole_spin": "singlet", "tries": 184, "path": "The lowest found. A lower one may exist.", "stages": [{"saddle_between": "the reactants' complex and the product, by descents on the potential, whose saddle is like this one", "imaginary_mode_cm-1": "1444i", "enthalpy_over_the_free_reactants_at_298_K_kJ_mol": {"ωB97M-V": 121.5, "PW6B95-D3(BJ)": 116.9, "PBE0-D3(BJ)": 112.9, "r²SCAN-D4": 96.4, "range": "25.1 kJ/mol, 22% of their mean size", "signs": "agree"}, "of_which_zero_point_kJ_mol": -3.7, "entropy_at_298_K_J_mol_K": -208.7, "parting": ["H–N 1.31 Å, order 0.36"], "forming": ["Mo–N 2.27 Å, order 0.59", "H–O 1.17 Å, order 0.54"], "charge_on_the_first_reactants_atoms_e": 0.15, "structure_Å": "Mo 0.00 0.00 0.00; C 1.52 -2.99 -2.98; H 0.65 -3.04 -3.66; H 1.99 -3.98 -2.92; H 2.23 -2.27 -3.42; C 1.07 -2.48 -1.64; O 0.53 -1.33 -1.64; C 1.22 -3.27 -0.48; H 1.70 -4.25 -0.57; C 0.71 -2.89 0.75; C 0.82 -3.79 1.95; H 1.38 -3.26 2.73; H -0.19 -3.99 2.34; H 1.32 -4.74 1.71; O 0.07 -1.80 0.98; C 2.27 3.38 -1.65; H 2.26 3.13 -2.72; H 1.40 4.04 -1.46; H 3.19 3.90 -1.39; C 2.08 2.11 -0.86; O 1.04 1.44 -1.15; C 3.03 1.70 0.09; H 3.90 2.34 0.29; C 3.01 0.40 0.58; C 4.16 -0.17 1.35; H 4.50 -1.10 0.87; H 3.81 -0.44 2.36; H 5.00 0.53 1.43; O 2.04 -0.42 0.38; O -1.22 0.66 -1.14; O 0.05 1.01 1.32; Si -2.64 -2.17 0.32; H -4.10 -2.18 0.05; H -1.94 -2.71 -0.86; H -2.40 -3.07 1.48; N -2.12 -0.54 0.62; H -2.05 0.20 -0.47; Si -2.64 0.24 2.08; H -4.02 -0.23 2.40; H -1.77 -0.13 3.23; H -2.65 1.71 1.90"}], "lowest_complexes_found": [{"what": "the reactants' complex", "enthalpy_over_the_free_reactants_at_298_K_kJ_mol": {"ωB97M-V": -35.4, "PW6B95-D3(BJ)": -36.5, "PBE0-D3(BJ)": -38.4, "r²SCAN-D4": -35.4, "range": "3.0 kJ/mol, 8% of their mean size", "signs": "agree"}, "entropy_at_298_K_J_mol_K": -168.2, "parting": ["H–N 1.02 Å, order 0.88"], "forming": ["Mo–N 4.19 Å, order 0.00", "H–O 1.98 Å, order 0.05"], "charge_on_the_first_reactants_atoms_e": 0.1}]}], "rates": {"°C": [100, 200, 300, 400], "log10_rate_constant_cm3_per_molecule_and_s": {"ωB97M-V": [-33.6, -30.1, -27.8, -26.0], "PW6B95-D3(BJ)": [-32.9, -29.6, -27.3, -25.7], "PBE0-D3(BJ)": [-32.4, -29.2, -27.0, -25.4], "r²SCAN-D4": [-30.1, -27.4, -25.5, -24.1], "range": [3.5, 2.7, 2.3, 1.9]}, "ωB97M-V_log10_chance_per_collision": [-24.0, -20.6, -18.3, -16.6], "ωB97M-V_limited_at_300_°C_by": "a saddle", "ωB97M-V_tunnelling_factor_at_the_highest_saddle": [5.3, 2.5, 1.8, 1.5]}, "doubts": ["Some of these results are doubtful; see the notes after them."], "notes_on_the_results": {"doubts": ["On the potential the singlet saddle's descent towards the products stops in a strained form, about 39 kJ/mol over them. The way between the two wasn't sought, so the barrier may be higher."]}, "run_times": ["search over shapes, conformers and spins, with the learned potential OrbMol-v2, 2 runs (31 to 41 atoms): 189 to 302 s each on 16 vCPUs (AMD EPYC).", "ωB97X-D3(BJ) relaxations and vibrations, and single points in four functionals, in PySCF, 3 runs (31 to 41 atoms): 3,719 to 24,829 s each on 32 vCPUs (AMD EPYC).", "search over shapes, conformers and spins, with the learned potential OrbMol-v2 (10 atoms): 15 s on 4 vCPUs (AMD EPYC).", "ωB97X-D3(BJ) relaxations and vibrations, and single points in four functionals, in PySCF (10 atoms): 154 s on 4 vCPUs (Intel Xeon).", "search for a reaction's path, with the learned potential OrbMol-v2, 2 runs (41 atoms): 2,560 to 2,745 s each on 16 vCPUs (AMD EPYC).", "ωB97X-D3(BJ) saddle search and vibrations, and single points in four functionals, in PySCF (41 atoms): 11,626 s on 32 vCPUs (AMD EPYC).", "ωB97X-D3(BJ) relaxation of a complex, its vibrations, and single points in four functionals, in PySCF (41 atoms): 14,334 s on 32 vCPUs (AMD EPYC)."]}